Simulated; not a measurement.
{"series": "Diffusion of Sn along the Σ5 (210)[001] symmetric tilt boundary of metals", "what_changes": "the host", "about": "These values are gathered from the members' own records, and the series may have further members that aren't given here. A pair of members is compared in the methods that have both. The methods disagree on it if two put it in opposite orders, each by more than any stated margin, and it's otherwise too close to tell if one is within that margin. Signs are counted likewise. A percentage is null where the mean size is within the margin. Agreement between methods doesn't show that they're right.", "quantities": [{"quantity": "activation energy in the easiest direction, in eV", "methods_and_checks": [{"for": ["Ni (fcc)"], "about": "Each activation energy counts from the lowest state in its own cell, so a boundary that binds the mover can have a higher one than the crystal and still carry more. H, B, C, N and O were made to travel only as interstitials. This sort missed its lab check, of activation energies in metals. Differences between guests in one metal were off by 0.41 eV, or 148% of their measured size. Differences between metals' self-diffusion were off by 0.50 eV, or 54% of their measured size. Most guests' measurements are of the triple product, which includes segregation, and were compared with the route's top over the guest in the perfect crystal. The median of three of our higher-energy boundaries stood for a polycrystal. Each was taken in its easiest direction, though a real polycrystal needs the harder ones too."}, {"for": ["Mo (bcc)", "Rh (fcc)", "Ir (fcc)"], "about": "r²SCAN forms and saddles in the DFT code, from a learned potential's search, with the other methods as single points on those structures, scaled to their own lattices. They're at 0 K, with one defect in a small periodic cell. Each activation energy counts from the lowest state in its own cell, so a boundary that binds the mover can have a higher one than the crystal and still carry more. H, B, C, N and O were made to travel only as interstitials. This sort missed its lab check, of activation energies in metals. Differences between guests in one metal were off by 0.41 eV, or 148% of their measured size. Differences between metals' self-diffusion were off by 0.50 eV, or 54% of their measured size. Most guests' measurements are of the triple product, which includes segregation, and were compared with the route's top over the guest in the perfect crystal. The median of three of our higher-energy boundaries stood for a polycrystal. Each was taken in its easiest direction, though a real polycrystal needs the harder ones too."}], "members": [{"member": "Ni (fcc)"}, {"member": "Mo (bcc)", "note": "For Sn in place of Mo, with one Mo vacancy, at the boundary: in this narrow cell it can travel through its periodic image, by a closed row of displaced atoms or by leaving a part of itself behind, which is no lone defect's route. Such forms, and the hops whose proposed paths do so, were set aside. For Sn in place of Mo, with one Mo vacancy, at the boundary: its highest hop along [1-20] moves 3 atoms at once, by 6.4 Å in all, in a cell only 7.0 Å wide, so its barrier may depend on that width. For Sn as an interstitial, or on a site beside an interstitial Mo atom, at the boundary: in this narrow cell it can travel through its periodic image, by a closed row of displaced atoms or by leaving a part of itself behind, which is no lone defect's route. Such forms, and the hops whose proposed paths do so, were set aside. ", "r²SCAN": 3.11, "PBEsol": 3.11, "RPBE": 2.85}, {"member": "Rh (fcc)", "r²SCAN": 2.01, "PBEsol": 2.18, "RPBE": 1.83}, {"member": "Ir (fcc)", "r²SCAN": 2.78, "PBEsol": 2.98, "RPBE": 2.61}]}, {"quantity": "segregation energy of the lowest state, in eV (negative where it's bound)", "methods_and_checks": [{"for": ["Ni (fcc)"], "about": "Each activation energy counts from the lowest state in its own cell, so a boundary that binds the mover can have a higher one than the crystal and still carry more. H, B, C, N and O were made to travel only as interstitials. This sort missed its lab check, of activation energies in metals. Differences between guests in one metal were off by 0.41 eV, or 148% of their measured size. Differences between metals' self-diffusion were off by 0.50 eV, or 54% of their measured size. Most guests' measurements are of the triple product, which includes segregation, and were compared with the route's top over the guest in the perfect crystal. The median of three of our higher-energy boundaries stood for a polycrystal. Each was taken in its easiest direction, though a real polycrystal needs the harder ones too."}, {"for": ["Mo (bcc)", "Rh (fcc)", "Ir (fcc)"], "about": "r²SCAN forms and saddles in the DFT code, from a learned potential's search, with the other methods as single points on those structures, scaled to their own lattices. They're at 0 K, with one defect in a small periodic cell. Each activation energy counts from the lowest state in its own cell, so a boundary that binds the mover can have a higher one than the crystal and still carry more. H, B, C, N and O were made to travel only as interstitials. This sort missed its lab check, of activation energies in metals. Differences between guests in one metal were off by 0.41 eV, or 148% of their measured size. Differences between metals' self-diffusion were off by 0.50 eV, or 54% of their measured size. Most guests' measurements are of the triple product, which includes segregation, and were compared with the route's top over the guest in the perfect crystal. The median of three of our higher-energy boundaries stood for a polycrystal. Each was taken in its easiest direction, though a real polycrystal needs the harder ones too."}], "members": [{"member": "Ni (fcc)"}, {"member": "Mo (bcc)", "note": "For Sn in place of Mo, with one Mo vacancy, at the boundary: in this narrow cell it can travel through its periodic image, by a closed row of displaced atoms or by leaving a part of itself behind, which is no lone defect's route. Such forms, and the hops whose proposed paths do so, were set aside. For Sn in place of Mo, with one Mo vacancy, at the boundary: its highest hop along [1-20] moves 3 atoms at once, by 6.4 Å in all, in a cell only 7.0 Å wide, so its barrier may depend on that width. For Sn as an interstitial, or on a site beside an interstitial Mo atom, at the boundary: in this narrow cell it can travel through its periodic image, by a closed row of displaced atoms or by leaving a part of itself behind, which is no lone defect's route. Such forms, and the hops whose proposed paths do so, were set aside. ", "r²SCAN": -0.92, "PBEsol": -0.86, "RPBE": -0.88}, {"member": "Rh (fcc)", "r²SCAN": -0.59, "PBEsol": -0.69, "RPBE": -0.59}, {"member": "Ir (fcc)", "r²SCAN": -1.0, "PBEsol": -1.1, "RPBE": -1.03}]}, {"quantity": "activation energy in the easiest direction less the perfect crystal's, in eV", "methods_and_checks": [{"for": ["Ni (fcc)"], "about": "Each activation energy counts from the lowest state in its own cell, so a boundary that binds the mover can have a higher one than the crystal and still carry more. H, B, C, N and O were made to travel only as interstitials. This sort missed its lab check, of activation energies in metals. Differences between guests in one metal were off by 0.41 eV, or 148% of their measured size. Differences between metals' self-diffusion were off by 0.50 eV, or 54% of their measured size. Most guests' measurements are of the triple product, which includes segregation, and were compared with the route's top over the guest in the perfect crystal. The median of three of our higher-energy boundaries stood for a polycrystal. Each was taken in its easiest direction, though a real polycrystal needs the harder ones too."}, {"for": ["Mo (bcc)", "Rh (fcc)", "Ir (fcc)"], "about": "r²SCAN forms and saddles in the DFT code, from a learned potential's search, with the other methods as single points on those structures, scaled to their own lattices. They're at 0 K, with one defect in a small periodic cell. Each activation energy counts from the lowest state in its own cell, so a boundary that binds the mover can have a higher one than the crystal and still carry more. H, B, C, N and O were made to travel only as interstitials. This sort missed its lab check, of activation energies in metals. Differences between guests in one metal were off by 0.41 eV, or 148% of their measured size. Differences between metals' self-diffusion were off by 0.50 eV, or 54% of their measured size. Most guests' measurements are of the triple product, which includes segregation, and were compared with the route's top over the guest in the perfect crystal. The median of three of our higher-energy boundaries stood for a polycrystal. Each was taken in its easiest direction, though a real polycrystal needs the harder ones too."}], "members": [{"member": "Ni (fcc)"}, {"member": "Mo (bcc)", "note": "For Sn in place of Mo, with one Mo vacancy, at the boundary: in this narrow cell it can travel through its periodic image, by a closed row of displaced atoms or by leaving a part of itself behind, which is no lone defect's route. Such forms, and the hops whose proposed paths do so, were set aside. For Sn in place of Mo, with one Mo vacancy, at the boundary: its highest hop along [1-20] moves 3 atoms at once, by 6.4 Å in all, in a cell only 7.0 Å wide, so its barrier may depend on that width. For Sn as an interstitial, or on a site beside an interstitial Mo atom, at the boundary: in this narrow cell it can travel through its periodic image, by a closed row of displaced atoms or by leaving a part of itself behind, which is no lone defect's route. Such forms, and the hops whose proposed paths do so, were set aside. ", "r²SCAN": -1.05, "PBEsol": -0.88, "RPBE": -0.86}, {"member": "Rh (fcc)", "r²SCAN": -1.41, "PBEsol": -1.57, "RPBE": -1.33}, {"member": "Ir (fcc)", "r²SCAN": -1.1, "PBEsol": -1.23, "RPBE": -1.01}]}, {"quantity": "activation energy of that mover's dilute flux in the easiest direction less the perfect crystal's, in eV (with the segregation energy counted)", "methods_and_checks": [{"for": ["Ni (fcc)"], "about": "Each activation energy counts from the lowest state in its own cell, so a boundary that binds the mover can have a higher one than the crystal and still carry more. H, B, C, N and O were made to travel only as interstitials. This sort missed its lab check, of activation energies in metals. Differences between guests in one metal were off by 0.41 eV, or 148% of their measured size. Differences between metals' self-diffusion were off by 0.50 eV, or 54% of their measured size. Most guests' measurements are of the triple product, which includes segregation, and were compared with the route's top over the guest in the perfect crystal. The median of three of our higher-energy boundaries stood for a polycrystal. Each was taken in its easiest direction, though a real polycrystal needs the harder ones too."}, {"for": ["Mo (bcc)", "Rh (fcc)", "Ir (fcc)"], "about": "r²SCAN forms and saddles in the DFT code, from a learned potential's search, with the other methods as single points on those structures, scaled to their own lattices. They're at 0 K, with one defect in a small periodic cell. Each activation energy counts from the lowest state in its own cell, so a boundary that binds the mover can have a higher one than the crystal and still carry more. H, B, C, N and O were made to travel only as interstitials. This sort missed its lab check, of activation energies in metals. Differences between guests in one metal were off by 0.41 eV, or 148% of their measured size. Differences between metals' self-diffusion were off by 0.50 eV, or 54% of their measured size. Most guests' measurements are of the triple product, which includes segregation, and were compared with the route's top over the guest in the perfect crystal. The median of three of our higher-energy boundaries stood for a polycrystal. Each was taken in its easiest direction, though a real polycrystal needs the harder ones too."}], "members": [{"member": "Ni (fcc)"}, {"member": "Mo (bcc)", "note": "For Sn in place of Mo, with one Mo vacancy, at the boundary: in this narrow cell it can travel through its periodic image, by a closed row of displaced atoms or by leaving a part of itself behind, which is no lone defect's route. Such forms, and the hops whose proposed paths do so, were set aside. For Sn in place of Mo, with one Mo vacancy, at the boundary: its highest hop along [1-20] moves 3 atoms at once, by 6.4 Å in all, in a cell only 7.0 Å wide, so its barrier may depend on that width. For Sn as an interstitial, or on a site beside an interstitial Mo atom, at the boundary: in this narrow cell it can travel through its periodic image, by a closed row of displaced atoms or by leaving a part of itself behind, which is no lone defect's route. Such forms, and the hops whose proposed paths do so, were set aside. ", "r²SCAN": -1.97, "PBEsol": -1.75, "RPBE": -1.74}, {"member": "Rh (fcc)", "r²SCAN": -2.0, "PBEsol": -2.27, "RPBE": -1.92}, {"member": "Ir (fcc)", "r²SCAN": -2.1, "PBEsol": -2.34, "RPBE": -2.04}]}]}